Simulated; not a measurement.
{"material": "Fm-3m MnSe(100) on Fm-3m BaO(100)", "family": "junctions of semiconductors and insulators", "design": {"substrate": "BaO", "film": "MnSe", "fit": 1}, "method": "One abrupt interface between two stoichiometric slabs in vacuum, at 0 K, with the film strained to the substrate. Indices are on the axes of each space group's standard setting. Each crystal was relaxed beforehand in r²SCAN+rVV10 in VASP. The learned potential PET-MAD ranked its faces and endings, and with D3 chose the arrangement, and but for magnetic metals and some other magnets set the film's thinning and inner displacements and each slab's far face, which DFT holds as they are. r²SCAN+rVV10 in our DFT code (PAW, 480 eV, dipole correction) relaxed up to 6 Å on each side of the interface, and the same atoms of each slab alone, for up to three pairs of endings. The values are those of the pair with the highest work of separation less the cost of its two cuts, which is the potential's less what the bare slabs gain in DFT. Band edges are those of the unstrained bulk crystals in HSE06, plus any spin–orbit shift from r²SCAN in VASP, lined up by the atoms' potentials in each slab's middle, and followed to the interface along any field there.", "check_against_measurements": {"summary": "The valence offsets were compared with published measurements on 103 pairs, whatever face was measured, and the conduction offsets on 40, many of them derived from measured gaps. They were 0.91 and 0.93 eV off (root mean square). Half of the valence offsets were within 0.38 eV, but 19 missed by over 1 eV, and the worst by 3.9 eV. Sorted afterwards, those with a face that is said to be made neutral by a partly filled plane, or with a warning of a field, did no better than predicting no change, and those with a gap of over 6 eV were about 1.2 eV off. The work and the dipole are unchecked. About a fifth of the library was added after this comparison: most of its magnets, ordered alloys and semimetals, every crystal of over 24 atoms, and those with Pr, Nd or a noble gas.", "properties": {"valence offset": {"bar": "missed, with a mean error in a change of 0.92 eV, against a bar of 0.35 and 1.76 for predicting no change", "least_change_taken_as_resolved": "0.95 eV"}, "conduction offset": {"bar": "missed, with a mean error in a change of 0.70 eV, against a bar of 0.35 and 1.42 for predicting no change", "least_change_taken_as_resolved": "0.95 eV"}}}, "known_limit": "Our DFT code often warns that a k-mesh, which is shifted off Γ, lacks the crystal's symmetry. For 107 bulk crystals with that warning, the HSE06 gaps were within 0.1 eV of VASP's. Its effect on the slabs is untested.", "warnings": ["HSE06 can miss a magnet's gap by over 1 eV. It makes those of iron(III)'s and chromium(III)'s oxides too wide, and those of manganese(II)'s compounds too narrow.", "Nothing tests how far the two crystals would react in time, or whether this interface could be grown. Other faces, endings or oxygen contents can give very different values."], "substrate": {"formula": "BaO", "space_group": "Fm-3m", "lattice_lengths_A": [5.516, 5.516, 5.516], "face": "(100)", "cells_in_the_ending": 1, "outer_planes_before_relaxing": "BaO, BaO at 2.8 Å", "on_the_relaxed_bare_face": "each element's outermost atom lies at a depth of 0.0 Å for Ba and 0.1 Å for O", "hse06_gap_eV": 3.23, "r2scan_rvv10_gap_without_spin_orbit_coupling_eV": 2.27, "spin_orbit_coupling_included": true, "bare_ionisation_energy_eV": 4.07, "bare_electron_affinity_eV": 0.84}, "film": {"formula": "MnSe", "space_group": "Fm-3m", "lattice_lengths_A": [5.398, 5.398, 5.398], "face": "(100)", "cells_in_the_ending": 1, "outer_planes_before_relaxing": "Mn₂Se₂, Mn₂Se₂ at 2.7 Å", "on_the_relaxed_bare_face": "each element's outermost atom lies at a depth of 0.0 Å for Se and 0.2 Å for Mn", "space_group_note": "The group is that without the spins. The cell was relaxed in a magnetic order of lower symmetry.", "note": "The lattice lengths are the unstrained crystal's, and the bare levels the strained film's.", "hse06_gap_eV": 2.2, "r2scan_rvv10_gap_without_spin_orbit_coupling_eV": 1.45, "spin_orbit_coupling_included": true, "bare_ionisation_energy_eV": 4.93, "bare_electron_affinity_eV": 2.74}, "fit": "1 cell of MnSe(100) on 2 of BaO(100), with [011] along [011], in 30.4 Å² and 64 atoms; the film is strained by +2.2% and +2.1% in the plane and −0.9% along its normal", "values": {"valence_offset_eV": 2.58, "conduction_offset_eV": 1.55, "work_of_separation_J_per_m2": 0.91, "shortest_distance_across_A": 2.01, "interface_dipole_eV": 3.45, "alignment": "staggered (type II), with the lower conduction edge in BaO and the higher valence edge in MnSe"}, "standard_errors": {}, "definitions": {"valence_offset_eV": "The film's valence edge less the substrate's.", "conduction_offset_eV": "The film's conduction edge less the substrate's.", "work_of_separation_J_per_m2": "The energy to part the interface into two relaxed slabs, with the film still strained.", "shortest_distance_across_A": "The shortest distance between an atom of the substrate and one of the film.", "interface_dipole_eV": "How far joining raises the film's levels against the substrate's, from where a common vacuum level puts them."}, "search": ["the learned potential PET-MAD, with D3's dispersion, relaxed 32 placings, and has a work of separation of 1.00 J/m² for this one", "BaO ends, before relaxing and in one cell of its face, in BaO, BaO at 2.8 Å", "MnSe ends, before relaxing and in one cell of its face, in Mn₂Se₂, Mn₂Se₂ at 2.7 Å", "the potential has no spin, and was given Mg in place of Mn"], "other_endings": [], "bonding": "shortest distance across 2.01 Å (Mn–O, the film's atom first); contacts within 1.17 times their covalent radii and 0.7 Å of both atoms' shortest: Mn–O 3.3 per nm² at 2.01 Å, Se–Ba 6.6 per nm² at 3.11 Å", "magnetism": ["bulk MnSe is antiferromagnetic, with 4.4 µB on Mn, which came lowest from 3 collinear starts in VASP's r²SCAN before it was relaxed, by 59 meV for each magnetic atom; longer and non-collinear orders weren't tried, and the real crystal's may differ", "in our DFT code's spheres, which differ from VASP's, its magnetic atoms nearest the interface have 3.9 to 4.3 µB on Mn, against 4.4 µB on Mn at the bare face; inside the slab they have 4.3 to 4.4 µB on Mn", "MnSe's cells are counted as magnetic ones, and its slab's moments needn't cancel", "MnSe's spin–orbit shifts are for one arbitrary direction of its spins", "with spins started as in the bulk, the joined cell has 0.0 µB, and its parts 0.0"], "moments_of_the_structures_atoms_bohr_magnetons": [0.0, 0.0, 0.0, 0.0, 0.0, 0.0, 0.0, 0.0, 0.0, 0.0, 0.0, 0.0, -0.0, 0.01, 0.0, 0.0, 0.0, 0.0, -0.0, -0.0, -0.0, -0.0, -0.0, -0.0, -0.0, -0.0, 0.0, -0.06, 4.38, 0.01, -4.38, -0.01, 4.41, -0.01, -4.41, 0.01, 4.37, 0.0, -4.37, -0.0, 4.37, -0.0, -4.37, 0.0, 4.37, 0.0, -4.37, -0.0, 4.37, -0.0, -4.37, 0.0, 4.38, 0.0, -4.34, 0.0, 4.37, 0.01, -4.36, 0.01, 4.28, -0.01, -3.92, 0.01], "structure": {"cell_A": [[3.901, 0.0, 0.0], [0.0, 7.801, 0.0], [0.0, 0.0, 56.0]], "symbols": "Ba O Ba O Ba O Ba O Ba O Ba O Ba O Ba O Ba O Ba O Ba O Ba O Ba O Ba O Mn Se Mn Se Mn Se Mn Se Mn Se Mn Se Mn Se Mn Se Mn Se Mn Se Mn Se Mn Se Mn Se Mn Se Mn Se Mn Se Mn Se Mn Se", "substrate_atoms": 28, "positions_from_the_learned_potential_A": [[3.9, 3.9, 7.37], [1.95, 1.94, 7.51], [1.95, 1.95, 10.1], [3.89, 3.9, 10.04], [-0.0, 3.9, 12.88], [1.95, 1.95, 12.88], [1.95, 1.95, 15.64], [-0.0, 3.9, 15.64], [-0.0, 3.9, 18.39], [1.95, 1.95, 18.39], [1.95, 1.95, 21.15], [0.0, 3.96, 21.17], [0.01, 0.06, 23.94], [1.97, 1.94, 23.73], [3.9, 7.8, 7.37], [1.95, 5.84, 7.51], [1.95, 5.85, 10.1], [3.89, 0.0, 10.04], [0.0, -0.0, 12.88], [1.95, 5.85, 12.88], [1.95, 5.85, 15.64], [0.0, -0.0, 15.64], [0.0, -0.0, 18.39], [1.95, 5.85, 18.39], [1.96, 5.85, 21.14], [0.01, 7.74, 21.17], [0.0, 3.84, 23.94], [1.97, 5.84, 24.38], [1.97, 1.96, 48.42], [0.02, 0.0, 48.63], [1.97, 5.86, 48.43], [0.01, 3.9, 48.63], [0.02, 0.01, 45.91], [1.97, 5.85, 45.81], [0.03, 3.91, 45.91], [1.98, 1.95, 45.81], [1.97, 5.86, 43.14], [0.02, 3.91, 43.14], [1.97, 1.96, 43.14], [0.02, 0.01, 43.14], [0.02, 3.9, 40.46], [1.97, 1.95, 40.46], [0.02, 0.0, 40.46], [1.97, 5.85, 40.46], [1.97, 1.95, 37.79], [0.02, 7.8, 37.79], [1.97, 5.85, 37.79], [0.02, 3.9, 37.79], [0.02, 7.8, 35.12], [1.97, 5.84, 35.12], [0.02, 3.89, 35.12], [1.97, 1.94, 35.12], [1.97, 5.84, 32.44], [0.02, 3.89, 32.44], [1.97, 1.94, 32.44], [0.02, 7.79, 32.44], [0.02, 3.96, 29.75], [1.97, 1.94, 29.76], [0.02, 7.73, 29.75], [1.97, 5.84, 29.73], [1.97, 1.94, 27.17], [0.02, 0.0, 27.04], [1.97, 5.85, 26.39], [0.02, 3.87, 27.04]], "relaxed_positions_A": [[3.9, 3.9, 7.37], [1.95, 1.94, 7.51], [1.95, 1.95, 10.1], [3.89, 3.9, 10.04], [0.0, 3.9, 12.88], [1.95, 1.95, 12.88], [1.95, 1.95, 15.64], [0.0, 3.9, 15.64], [0.0, 3.9, 18.39], [1.95, 1.95, 18.39], [1.95, 1.95, 21.13], [0.01, 3.97, 21.16], [0.01, 0.08, 23.96], [1.96, 1.94, 23.66], [3.9, 7.8, 7.37], [1.95, 5.84, 7.51], [1.95, 5.85, 10.1], [3.89, 0.0, 10.04], [0.0, 0.0, 12.88], [1.95, 5.85, 12.88], [1.95, 5.85, 15.64], [0.0, 0.0, 15.64], [0.0, 0.0, 18.39], [1.95, 5.85, 18.39], [1.95, 5.85, 21.16], [0.01, 7.73, 21.16], [0.01, 3.81, 23.96], [1.97, 5.84, 24.38], [1.96, 1.98, 48.38], [0.01, 0.02, 48.59], [1.97, 5.88, 48.39], [0.01, 3.92, 48.59], [0.02, 0.02, 45.87], [1.97, 5.87, 45.77], [0.02, 3.92, 45.87], [1.97, 1.97, 45.77], [1.97, 5.88, 43.1], [0.02, 3.93, 43.1], [1.97, 1.97, 43.1], [0.02, 0.02, 43.1], [0.02, 3.92, 40.42], [1.97, 1.97, 40.42], [0.02, 0.02, 40.42], [1.97, 5.87, 40.42], [1.97, 1.97, 37.75], [0.02, 7.82, 37.75], [1.97, 5.87, 37.75], [0.02, 3.92, 37.75], [0.02, 7.81, 35.08], [1.97, 5.86, 35.08], [0.02, 3.91, 35.08], [1.97, 1.96, 35.08], [1.97, 5.86, 32.4], [0.02, 3.91, 32.4], [1.97, 1.96, 32.4], [0.02, 7.81, 32.4], [0.02, 3.98, 29.75], [1.97, 1.95, 29.77], [0.02, 7.71, 29.74], [1.97, 5.85, 29.71], [1.97, 1.93, 27.25], [0.02, 0.02, 27.06], [1.97, 5.84, 26.39], [0.02, 3.87, 27.07]], "largest_force_eV_per_A": 0.072}, "run_times": ["structure search with the learned potential PET-MAD and D3 (64 atoms): 101 s on 16 vCPUs (AMD EPYC).", "r²SCAN+rVV10 potentials and edges of a bulk crystal in our DFT code, 2 runs (2 to 4 atoms): 4 to 10 s each on 16 vCPUs (AMD EPYC).", "HSE06 band edges of a bulk crystal in our DFT code, 2 runs (2 to 4 atoms): 5 to 18 s each on 16 vCPUs (AMD EPYC).", "r²SCAN+rVV10 relaxation of a slab in our DFT code, 3 runs (28 to 64 atoms): 39 to 284 s each on 16 vCPUs (AMD EPYC).", "r²SCAN+rVV10 single point of a slab in our DFT code, 3 runs (28 to 64 atoms): 21 to 388 s each on 16 vCPUs (AMD EPYC)."]}